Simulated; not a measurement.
{"formula": "Zn13Al16", "space_group": "I-43m", "property": "plasma frequency and Fermi velocity", "method": {"name": "r²SCAN", "program": "The DFT code and BoltzTraP2 26.3.1", "known_error": "In our tests on 28 metals, its plasma frequencies missed the measured ones by 13% in the median and were mostly too high, most of all in the magnets Fe and FeSn, at 1.7 and 2.6 times the measured."}, "notes": ["BoltzTraP2 interpolated the bands from 2360 irreducible k-points. The sums over the Fermi surface are at 300 K, without spin–orbit coupling. The plasma frequency is Drude's, unscreened. All electrons are taken to have one mean free path λ, which isn't calculated. Correlations that make electrons heavier are left out."], "structure": {"cell": {"a": 9.732}, "sites": [["Zn", "2a", 0, 0, 0], ["Zn", "24g", 0.1357, 0.1357, 0.445], ["Al", "8c", 0.1693, 0.1693, 0.1693], ["Al", "24g", 0.0981, 0.0981, 0.7089]], "relaxed_in": "r²SCAN", "starting_structure": "a guess, made by putting other elements into another crystal's structure, and relaxing or resizing it with learned potentials"}, "values": {"plasma_frequency_eV": 5.56, "rms_fermi_velocity_1e5_m_per_s": 7.46, "resistivity_times_mean_free_path_1e-16_ohm_m2": 13.5}, "ground_state": {"method": "r²SCAN", "program": "dft", "energy_above_hull_meV_per_atom": 96, "magnetic_order": "none"}, "notes_on_the_results": {"notes": ["On their own k-mesh, these sums have 0.34 states per eV and atom at the Fermi level."]}, "run_times": {"this_property": ["r²SCAN single point with band energies, 15 runs (29 atoms, 5×5×5 k-mesh): from 7 s (bands at 16 k-points) to 1.8 min (bands at 787 k-points) on 16 vCPUs (AMD EPYC), summing to 14 min.", "BoltzTraP2, band interpolation and Boltzmann transport, 7 runs (29 atoms): from 10 s (11 bands, 56 irreducible k-points) to 1.7 min (14 bands, 2,360 irreducible k-points) on 4 vCPUs (AMD EPYC), summing to 3.5 min.", "Together these used 4.0 vCPU-hours."]}}